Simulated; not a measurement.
{"formula": "SrVOF5", "space_group": "Pbcm", "property": "effective masses", "method": {"name": "r²SCAN without spin–orbit coupling or phonons, as the bare bands' conductivity masses, averaged over each edge's carriers at 300 K", "program": "The DFT code and BoltzTraP2 26.3.1"}, "notes": ["A carrier's mass is the harmonic mean over directions.", "The distance to the next band is the least at one k-point, among the states within 0.1 eV of the edge.", "A density-of-states mass gives the effective density of states at 300 K, and can lie under the conductivity mass where a band isn't parabolic.", "Values are capped at 50 mₑ. A heavier mass is only rough, and the interpolation's noise can make it far too light.", "Coordinates of k are in the reciprocal axes of the conventional cell.", "The remaining notes are on the crystal's structure and ground state.", "In our tests on thirteen oxides of pentavalent V, the gap in r²SCAN was from 13% narrower than the measured one to 30% wider, and more often wider."], "caution": "Some of these results are doubtful; see the notes after them.", "structure": {"cell": {"a": 4.754, "b": 9.703, "c": 9.34}, "sites": [["Sr", "4c", 0.0039, 0.25, 0], ["V", "4d", 0.3953, 0.5487, 0.25], ["O", "4d", 0.3532, 0.9441, 0.25], ["F", "4d", 0.0515, 0.6883, 0.25], ["F", "8e", 0.1778, 0.0315, 0.6105], ["F", "8e", 0.5132, 0.6694, 0.1108]], "relaxed_in": "r²SCAN", "starting_structure": "a guess, made by putting other elements into another crystal's structure, and relaxing or resizing it with learned potentials"}, "values": {"electron_mass_mₑ": "over 50", "electron_masses_by_direction_mₑ": {"along c": "over 50", "along b": "over 50", "along a": "over 50"}, "electron_density_of_states_mass_mₑ": "over 50", "conduction_bottom_at": "zone-boundary point k = (0, 0.5, 0)", "distance_to_the_next_conduction_band_eV": 0.0, "hole_mass_mₑ": 23, "hole_masses_by_direction_mₑ": {"along b": 19, "along c": 24, "along a": 27}, "hole_density_of_states_mass_mₑ": 14, "effective_density_of_valence_states_at_300_K_per_cm3": 1.4e+21, "valence_top_at": "Γ", "distance_to_the_next_valence_band_eV": 0.0}, "ground_state": {"method": "r²SCAN", "program": "dft", "energy_above_hull_meV_per_atom": 0, "magnetic_order": "none"}, "notes_on_the_results": {"notes": ["The conduction band comes within 0.02 eV of its bottom at Γ too.", "Electrons, whose edge lies at the zone-boundary point k = (0, 0.5, 0): 160 mₑ along c, 250 along b and 3100 along a, with a harmonic mean of 280. Their band comes within 0.02 eV of that edge at Γ, where the gap counts as direct. Their density-of-states mass, with all bands and valleys, is 55 mₑ. Two bands meet at the edge."], "on_the_method": {"known_error": "We have no test on bands as narrow as its electrons' and holes', whose masses depend strongly on the functional, and whose real carriers often hop as small polarons."}}, "run_times": {"this_property": ["r²SCAN single point with band energies, 4 runs (32 atoms, 24 k-points): from 15 s (bands at 32 k-points) to 65 s (bands at 320 k-points) on 16 vCPUs (AMD EPYC), summing to 2.5 min.", "r²SCAN single point with band energies (32 atoms, 24 k-points, bands at 1 k-point): 16 s on 4 vCPUs (AMD EPYC).", "BoltzTraP2, band interpolation and Boltzmann transport (32 atoms, 17 bands, 135 irreducible k-points): 5 s on 4 vCPUs (Intel Xeon).", "Together these used 41 vCPU-minutes."]}}